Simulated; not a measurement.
{"title": "Ordered monolayers of R–SH (R = 1H,1H,2H,2H-perfluorodecyl) on bare tetragonal W₂N(001), of the β-Mo₂N type", "method": "Plane-wave PAW DFT in VASP 6.6.1, at 0 K with no vibrations. rev-vdW-DF2 relaxed the structures, and r²SCAN+rVV10, optB88-vdW and BEEF-vdW are single points on those. The three vdW-DFs use VASP's recommended PAW datasets at 500 eV, and r²SCAN+rVV10 harder ones at 600 eV. The single points have real-space projectors, a dipole correction and on a metal a finer mesh of k-points than the relaxations. Smearing is Gaussian, of 0.15 eV on a metal and otherwise 0.03, and energies are extrapolated to none. At each density, rigid molecules with extended chains were packed from random starts, the learned potential PET-MAD-S with D3 relaxed and varied the best of those, and DFT relaxed the lowest few. The free molecule is the lowest of up to four conformers, with its chain extended.", "known_errors": "This kind of calculation missed our marks against measured monolayers, each of which was compared at its measured density, or else at the one with the lowest energy per molecule. For 33 layers the change of work function was off by 0.5 to 0.6 eV (69 to 87%, by the functional), mostly too negative, which is about as poor as guessing one value. Only 8 of those were measured from a clean face, and there rev-vdW-DF2 was off by 0.4 eV (56%). The tilts of 22 were off by 23° (109%), mostly too large. The thicknesses of 13 were off by 18%, and the densities of 18 by 19%, both mostly too small. The energies are unchecked. A second, harder search of 55 random layers found a packing over 0.1 eV lower for 3 of them, by up to 0.3 eV (16%). It moved their changes of work function, which depend strongly on the packing, by about 0.14 eV (12%) on average, and by up to 1.6 eV. Finer k-points moved 16 layers' energies by at most 0.02 eV (0.3% on average). The layer is a perfect crystal with at most three molecules in its cell, on a flat face. So small a cell can space the heads unevenly, which overstates a layer's crowding. A real layer has disordered chains, domains and pinholes, and may rebuild the face, as thiolates do on Cu, Ag and Au by binding adatoms. The search started from the stated form of the head, with acidic protons free to move, so another form may be lower. No barrier to forming the layer, or to its falling apart, was calculated. The energies leave out the entropy that a gas loses on binding, and any solvent, so they don't by themselves say which density forms. ", "face": {"name": "bare tetragonal W₂N(001), of the β-Mo₂N type", "made": "The slab was cut from the bulk crystal, with 4 atomic layers. The lowest 2 are held at the bulk's places. The best arrangements from annealing with the learned potential PET-MAD-S were at most 0.01 eV lower in DFT. It keeps the lattice constants of r²SCAN+rVV10, and was relaxed again in each layer's own cell.", "caveat": "This ordered crystal is a model of the cubic phase, whose N atoms are disordered.", "known_error": "The values are for the face as it was prepared, unless a doubt says otherwise. "}, "molecule": {"formula": "C₁₀H₅F₁₇S", "smiles": "SCCC(F)(F)C(F)(F)C(F)(F)C(F)(F)C(F)(F)C(F)(F)C(F)(F)C(F)(F)F", "R": "1H,1H,2H,2H-perfluorodecyl"}, "equation": "R–SH → RS* + ½ H₂", "notation": "* marks what is on the face, and a negative energy is downhill from the clean face and the gas. A tilt is from the face's normal, and the thickness runs from the clean face's highest atom to each molecule's highest, both other than H, and is averaged over the cell's molecules. The change of work function is that of the vacuum level over the face, against that under the slab.", "layers": [{"molecules_per_nm²": 3.64, "area_per_molecule_Å²": 27.5, "molecules_in_the_cell": 2, "k_points": "5×7", "energy_per_area_in_rev-vdW-DF2_eV_per_nm²": -10.4, "work_function_of_the_clean_slab_eV": {"rev-vdW-DF2": 4.23, "r²SCAN+rVV10": 3.92, "optB88-vdW": 4.24, "BEEF-vdW": 4.18}, "tilt_of_each_tail_degrees": [27, 26], "thickness_Å": 13.9, "gauche_bonds_within_the_cell's_tails": 2, "each_molecule's_bonds_to_the_face_Å": ["S–W 2.51, S–W 2.54"], "packings_relaxed_with_the_potential": 80, "DFT's_other_packings_above_it_eV_per_molecule": [0.07, 0.07]}, {"molecules_per_nm²": 2.73, "area_per_molecule_Å²": 36.6, "molecules_in_the_cell": 1, "k_points": "7×7", "energy_per_area_in_rev-vdW-DF2_eV_per_nm²": -7.9, "work_function_of_the_clean_slab_eV": {"rev-vdW-DF2": 4.25, "r²SCAN+rVV10": 3.91, "optB88-vdW": 4.23, "BEEF-vdW": 4.18}, "tilt_of_each_tail_degrees": [46], "thickness_Å": 11.8, "gauche_bonds_within_the_cell's_tails": 0, "each_molecule's_bonds_to_the_face_Å": ["S–W 2.51, S–W 2.53"], "packings_relaxed_with_the_potential": 56, "DFT's_other_packings_above_it_eV_per_molecule": [0.07, 0.08]}, {"molecules_per_nm²": 2.18, "area_per_molecule_Å²": 45.8, "molecules_in_the_cell": 2, "k_points": "3×7", "energy_per_area_in_rev-vdW-DF2_eV_per_nm²": -6.2, "work_function_of_the_clean_slab_eV": {"rev-vdW-DF2": 4.24, "r²SCAN+rVV10": 3.92, "optB88-vdW": 4.24, "BEEF-vdW": 4.18}, "tilt_of_each_tail_degrees": [61, 50], "thickness_Å": 10.3, "gauche_bonds_within_the_cell's_tails": 1, "each_molecule's_bonds_to_the_face_Å": ["S–W 2.50, S–W 2.56", "S–W 2.47, S–W 2.59, S–W 2.66, S–W 3.13"], "packings_relaxed_with_the_potential": 80, "DFT's_other_packings_above_it_eV_per_molecule": [0.1, 0.15]}], "between_the_densities": {"molecules_per_nm²_with_the_lowest_energy_per_molecule": {"optB88-vdW": 3.64}, "one_density_is_within_0.05_eV_of_the_lowest_in_every_method": true, "note": "An added molecule's energy is a small difference between two layers, which magnifies their errors several times."}, "structure_of_one_layer": {"molecules_per_nm²": 3.64, "cell_Å": [[-3.026, 9.077, 0.0], [-6.051, 0.0, 0.0], [0.0, 0.0, 42.0]], "atoms_Å": ["W -6.05 3.03 1.00 held", "N -1.51 1.51 1.14 held", "W 0.00 0.00 1.29 held", "W -4.54 1.51 2.96 held", "N -3.03 0.00 3.10 held", "W -7.56 7.56 3.25 held", "W -0.00 -0.00 5.04", "N -4.54 7.59 5.09", "W -3.01 6.06 5.33", "W -7.56 7.59 6.99", "N -6.15 5.99 7.39", "W -4.61 7.41 7.15", "W -3.03 -0.00 1.00 held", "N -7.56 7.56 1.14 held", "W -6.05 6.05 1.29 held", "W -4.54 7.56 2.96 held", "N -3.03 6.05 3.10 held", "W -4.54 4.54 3.25 held", "W -6.03 6.07 5.18", "N -1.51 4.53 5.11", "W -6.11 3.01 5.35", "W -4.48 4.58 7.02", "N -3.01 3.00 7.41", "W -1.60 4.56 7.13", "W -3.03 6.05 1.00 held", "N -4.54 4.54 1.14 held", "W -3.03 3.03 1.29 held", "W -1.51 4.54 2.96 held", "N -6.05 3.03 3.10 held", "W -1.51 1.51 3.25 held", "W -3.05 2.97 5.20", "N -4.55 1.51 5.08", "W -3.06 -0.01 5.36", "W -1.42 1.53 7.07", "N -0.01 -0.07 7.16", "W -4.59 1.61 7.18", "S -3.47 5.91 8.90", "C -4.30 5.61 10.54", "C -4.05 4.20 11.04", "C -2.73 3.96 11.78", "F -1.74 4.83 11.37", "F -2.27 2.68 11.49", "C -2.87 4.05 13.33", "F -3.80 3.12 13.71", "F -3.35 5.30 13.62", "C -1.56 3.81 14.17", "F -1.05 2.59 13.82", "F -0.65 4.76 13.84", "C -1.78 3.83 15.73", "F -2.64 2.82 16.06", "F -2.34 5.02 16.08", "C -0.45 3.64 16.57", "F 0.12 2.45 16.21", "F 0.41 4.65 16.26", "C -0.67 3.65 18.13", "F -1.15 4.87 18.49", "F -1.60 2.70 18.45", "C 0.62 3.36 18.96", "F 1.58 4.27 18.64", "F 1.08 2.11 18.66", "C 0.43 3.41 20.52", "F -0.48 2.50 20.92", "F 1.62 3.11 21.09", "F 0.04 4.64 20.92", "H -5.38 5.76 10.36", "H -3.95 6.39 11.24", "H -4.06 3.50 10.19", "H -4.87 3.89 11.71", "S -6.10 2.05 9.14", "C -6.10 0.61 10.30", "C -4.93 0.69 11.29", "C -4.63 -0.69 11.84", "F -4.29 -1.51 10.78", "F -5.76 -1.24 12.42", "C -3.44 -0.83 12.86", "F -2.50 0.11 12.55", "F -2.88 -2.07 12.69", "C -3.80 -0.69 14.38", "F -4.41 0.52 14.56", "F -4.67 -1.68 14.73", "C -2.54 -0.78 15.34", "F -1.73 0.28 15.08", "F -1.87 -1.93 15.05", "C -2.88 -0.79 16.87", "F -3.49 0.38 17.19", "F -3.73 -1.82 17.14", "C -1.61 -0.97 17.79", "F -1.05 -2.18 17.53", "F -0.71 0.01 17.49", "C -1.91 -0.90 19.33", "F -2.88 -1.80 19.65", "F -2.34 0.35 19.65", "C -0.67 -1.22 20.24", "F 0.38 -0.42 19.94", "F -1.02 -1.00 21.53", "F -0.28 -2.51 20.11", "H -6.04 -0.30 9.68", "H -7.07 0.62 10.82", "H -5.14 1.38 12.12", "H -4.02 1.04 10.78"]}, "run_times": ["rev-vdW-DF2 relaxation of a molecule in VASP, with the learned potential PET-MAD-S choosing the steps, 2 runs (33 atoms): 560 to 885 s each on 32 vCPUs (AMD EPYC).", "single points of a molecule in VASP, in rev-vdW-DF2, optB88-vdW, BEEF-vdW (33 atoms): 979 s on 32 vCPUs (AMD EPYC).", "single points of a molecule in VASP, in r²SCAN+rVV10 (33 atoms): 434 s on 32 vCPUs (AMD EPYC).", "rev-vdW-DF2 relaxation of a molecule in VASP, with the learned potential PET-MAD-S choosing the steps (2 atoms): 160 s on 8 vCPUs (AMD EPYC).", "single points of a molecule in VASP, in rev-vdW-DF2, optB88-vdW, BEEF-vdW (2 atoms): 206 s on 8 vCPUs (AMD EPYC).", "single points of a molecule in VASP, in r²SCAN+rVV10 (2 atoms): 183 s on 8 vCPUs (AMD EPYC).", "search over packings with the learned potential PET-MAD-S and D3, 2 runs (100 to 124 atoms): 657 to 679 s each on 32 vCPUs (AMD EPYC, Intel Xeon).", "rev-vdW-DF2 relaxation in VASP, with the learned potential PET-MAD-S choosing the steps, 11 runs (56 to 124 atoms): 2,508 to 27,020 s each on 32 vCPUs (AMD EPYC, Intel Xeon).", "rev-vdW-DF2 relaxation in VASP, with the learned potential PET-MAD-S choosing the steps, 4 runs (24 to 36 atoms): 1,382 to 6,012 s each on 16 vCPUs (AMD EPYC).", "single points in VASP, in rev-vdW-DF2, optB88-vdW, BEEF-vdW, 4 runs (56 to 124 atoms): 3,071 to 13,622 s each on 32 vCPUs (AMD EPYC, Intel Xeon).", "single points in VASP, in r²SCAN+rVV10, 5 runs (24 to 100 atoms): 3,627 to 13,203 s each on 32 vCPUs (AMD EPYC).", "single points in VASP, in rev-vdW-DF2, with spin, 3 runs (56 to 124 atoms): 1,323 to 3,754 s each on 32 vCPUs (AMD EPYC, Intel Xeon).", "single points in VASP, in rev-vdW-DF2, optB88-vdW, BEEF-vdW, 2 runs (24 to 36 atoms): 2,983 to 4,034 s each on 16 vCPUs (AMD EPYC, Intel Xeon).", "search over packings with the learned potential PET-MAD-S and D3 (56 atoms): 304 s on 16 vCPUs (AMD EPYC).", "single points in VASP, with no result as it ran out of memory: 6,956 s on 32 vCPUs (AMD EPYC).", "single points in VASP, in r²SCAN+rVV10 (124 atoms): 10,250 s on 60 vCPUs (Intel Xeon)."]}